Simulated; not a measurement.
{"formula": "Rb2GaTe3O12", "space_group": "R-3m", "property": "plasma frequency and Fermi velocity", "method": {"name": "r²SCAN", "program": "The DFT code and BoltzTraP2 26.3.1", "known_error": "In our tests on 28 metals, its plasma frequencies missed the measured ones by 13% in the median and were mostly too high, most of all in the magnets Fe and FeSn, at 1.7 and 2.6 times the measured."}, "notes": ["BoltzTraP2 interpolated the bands from 231 irreducible k-points. The sums over the Fermi surface are at 300 K, without spin–orbit coupling. The plasma frequency is Drude's, unscreened. All electrons are taken to have one mean free path λ, which isn't calculated. Correlations that make electrons heavier are left out.", "These are the figures of the magnetic order that is given, and can change much with that order.", "The remaining notes are on the crystal's structure and ground state.", "Without a U, r²SCAN can turn an insulating oxide or halide with moments into a metal.", "r²SCAN can give a metal moments that are too large, or that the real one lacks, and can choose the wrong order."], "values": {"plasma_frequency_eV": 1.08, "rms_fermi_velocity_1e5_m_per_s": 1.4, "resistivity_times_mean_free_path_1e-16_ohm_m2": 60.3, "lowest_plasma_frequency_eV": 0.85, "highest_plasma_frequency_eV": 1.45, "resistivity_times_mean_free_path_along_best_axis_1e-16_ohm_m2": 35.9, "resistivity_times_mean_free_path_along_worst_axis_1e-16_ohm_m2": 91.3, "spin_polarisation_of_current_percent": -100}, "structure": {"cell": {"a": 7.223, "c": 17.12}, "sites": [["Rb", "6c", 0, 0, 0.371], ["Ga", "3a", 0, 0, 0], ["Te", "9d", 0.5, 0, 0.5], ["O", "18h", 0.1331, 0.8669, 0.9396], ["O", "18h", 0.1314, 0.8686, 0.191]], "relaxed_in": "r²SCAN", "starting_structure": "a guess, made by putting other elements into another crystal's structure, and relaxing or resizing it with learned potentials"}, "ground_state": {"method": "r²SCAN", "program": "dft", "energy_above_hull_meV_per_atom": 11, "magnetic_order": "ferromagnetic"}, "notes_on_the_results": {"notes": ["The plasma frequency is 0.85 eV in the ab plane and 1.45 along c, with a root mean square of 1.08.", "The resistivity times λ is 91.3 × 10⁻¹⁶ Ω m² in the ab plane and 35.9 along c, with a harmonic mean of 60.3.", "The mean plasma frequency is 0.01 eV for the majority spin and 1.08 eV for the minority spin, which add in squares. In these sums the two spins have 0.00 and 0.33 states per eV and atom. With one relaxation time, the current's spin polarisation is 100%, in favour of the minority spin.", "The remaining notes are on the crystal's structure and ground state.", "The ground state's Fermi level lies about 0.2 eV below a gap of about 1.7 eV, with 1 hole between them for every 18 atoms."]}, "run_times": {"this_property": ["r²SCAN single point with band energies, 5 runs (18 atoms, 7×7×7 k-mesh, spin-polarised): from 18 s (bands at 44 k-points) to 78 s (bands at 320 k-points) on 16 vCPUs (Intel Xeon), summing to 3.4 min.", "BoltzTraP2, band interpolation and Boltzmann transport, 3 runs (18 atoms, 8 bands): from 4 s (44 irreducible k-points) to 4 s (231 irreducible k-points) on 4 vCPUs (Intel Xeon), summing to 12 s.", "Together these used 55 vCPU-minutes."]}}